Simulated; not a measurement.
{"material": "Pm-3m Cu₃Au(110) on F-43m YNiSb(110)", "family": "metals on semiconductors and insulators", "design": {"substrate": "YNiSb", "film": "Cu3Au", "fit": 1}, "method": "One abrupt interface between two stoichiometric slabs in vacuum, at 0 K, with the film strained to the substrate. Indices are on the axes of each space group's standard setting. Each crystal was relaxed beforehand in r²SCAN+rVV10 in VASP. The learned potential PET-MAD ranked its faces and endings, and with D3 chose the arrangement, and but for magnetic metals and some other magnets set the film's thinning and inner displacements and each slab's far face, which DFT holds as they are. r²SCAN+rVV10 in our DFT code (PAW, 480 eV, dipole correction) relaxed up to 6 Å on each side of the interface, and the same atoms of each slab alone, for up to three pairs of endings. The values are those of the pair with the highest work of separation less the cost of its two cuts, which is the potential's less what the bare slabs gain in DFT. Band edges are those of the unstrained bulk crystals in HSE06, plus any spin–orbit shift from r²SCAN in VASP, lined up by the atoms' potentials in each slab's middle, and followed to the interface along any field there.", "check_against_measurements": {"summary": "The barriers were compared with published measurements on 249 pairs, whatever face was measured and with a pair's two barriers related by its measured gap, and were 0.45 eV off for electrons and 0.53 for holes (root mean square), with the largest misses on wide gaps. Their differences between two substrates under one metal beat predicting none, though for electrons only narrowly without the gaps of over 5 eV, but those between two metals on one substrate didn't: they were 0.44 eV off against 0.38, though 70% of those measured at 0.2 eV or more had the right sign. The works were compared with those of 62 pairs, mostly from liquid drops on ceramics or glass and then raised by 28% (the median by which the solid metals' calculated surface energies exceed their liquids' measured surface tensions), and were 0.76 J/m² too high on average, most of all on nitrides, SiC and diamond, and their differences were worse than predicting none (1.04 against 0.54 J/m²). The dipole is unchecked. Where two metals' barriers were calculated to differ by 0.65 eV or more, the measured difference was typically a third of that, so a ranking of metals is the calculation's, and may not hold in real contacts. The 25 electron barriers that were calculated at 0.6 eV or less, with 1.5 eV or more for holes, were 0.5 eV too low on average. About a fifth of the library was added after this comparison: most of its magnets, ordered alloys and semimetals, every crystal of over 24 atoms, and those with Pr, Nd or a noble gas. Eleven electron barriers with those metals, seven of them Cr's, were then 0.77 eV off, or 0.43 without Cr on BN, which was 2.2 eV too low. Three more were stopped unfinished.", "properties": {"electron barrier": {"bar": "missed, with an error in a change of substrate of 0.63 eV, against a bar of 0.40 and 1.31 for predicting no change", "least_change_taken_as_resolved": "0.65 eV"}, "hole barrier": {"bar": "missed, with an error in a change of substrate of 0.80 eV, against a bar of 0.40 and 1.71 for predicting no change", "least_change_taken_as_resolved": "0.8 eV"}}, "failed": {"a barrier's change between two metals on one substrate": "an error of 0.44 eV, against a bar of 0.40 and 0.38 for predicting no change", "work of separation": "an error in a change of 1.04 J/m², against a bar of 0.45 and 0.54 for predicting no change"}}, "known_limit": "Against measurements of liquid metals on crystals with a gap, this method's works of separation did worse than predicting no change. They are those of ideal, clean faces, and can be many times the measured ones, above all on diamond, SiC and nitrides. Our DFT code often warns that a k-mesh, which is shifted off Γ, lacks the crystal's symmetry. For 107 bulk crystals with that warning, the HSE06 gaps were within 0.1 eV of VASP's. Its effect on the slabs is untested.", "warnings": ["Nothing tests how far the two crystals would react in time, or whether this interface could be grown. Other faces, endings or oxygen contents can give very different values."], "substrate": {"formula": "YNiSb", "space_group": "F-43m", "lattice_lengths_A": [6.312, 6.312, 6.312], "face": "(110)", "cells_in_the_ending": 1, "outer_planes_before_relaxing": "YNiSb, YNiSb at 2.2 Å", "on_the_relaxed_bare_face": "each element's outermost atom lies at a depth of 0.0 Å for Sb, 0.1 Å for Y and 0.3 Å for Ni", "hse06_gap_eV": 0.4, "r2scan_rvv10_gap_without_spin_orbit_coupling_eV": 0.4, "spin_orbit_coupling_included": true, "bare_ionisation_energy_eV": 3.8, "bare_electron_affinity_eV": 3.4}, "film": {"formula": "Cu3Au", "space_group": "Pm-3m", "lattice_lengths_A": [3.726, 3.726, 3.726], "face": "(110)", "cells_in_the_ending": 1, "outer_planes_before_relaxing": "CuAu, Cu₂ at 1.3 Å, CuAu at 2.6 Å", "on_the_relaxed_bare_face": "each element's outermost atom lies at a depth of 0.0 Å for Au and 0.1 Å for Cu", "note": "The lattice lengths are the unstrained crystal's, and the bare levels the strained film's.", "bare_work_function_eV": 4.89}, "fit": "3 cells of Cu₃Au(110) on 2 of YNiSb(110), with [1-11] along [001], in 56.3 Å² and 120 atoms; the film is strained by −2.2% and −2.2% in the plane and +2.4% along its normal", "values": {"electron_barrier_eV": 0.27, "hole_barrier_eV": 0.13, "work_of_separation_J_per_m2": 2.51, "shortest_distance_across_A": 2.57, "interface_dipole_eV": 1.21}, "standard_errors": {"work_of_separation_J_per_m2": 0.01, "electron_barrier_eV": 0.01, "hole_barrier_eV": 0.01, "interface_dipole_eV": 0.2, "shortest_distance_across_A": 0.05}, "definitions": {"electron_barrier_eV": "The substrate's conduction edge less the Fermi level.", "hole_barrier_eV": "The Fermi level less the substrate's valence edge.", "work_of_separation_J_per_m2": "The energy to part the interface into two relaxed slabs, with the film still strained.", "shortest_distance_across_A": "The shortest distance between an atom of the substrate and one of the film.", "interface_dipole_eV": "How far joining raises the film's levels against the substrate's, from where a common vacuum level puts them.", "standard_errors": "Rough allowances for tied endings, a field in a slab, charge in r²SCAN's bands or a semimetal's gap on the k-mesh. They aren't statistical, and leave out the method's own error."}, "search": ["the learned potential PET-MAD, with D3's dispersion, relaxed 32 placings of 2 pairs of endings, and has a work of separation of 2.60 J/m² for this one", "YNiSb ends, before relaxing and in one cell of its face, in YNiSb, YNiSb at 2.2 Å", "Cu₃Au ends, before relaxing and in one cell of its face, in CuAu, Cu₂ at 1.3 Å, CuAu at 2.6 Å"], "other_endings": ["in the same DFT with Cu₃Au ending in Cu₂, CuAu at 1.3 Å, Cu₂ at 2.6 Å, which ranks 0.02 J/m² behind: electron barrier 0.26 eV, hole barrier 0.14 eV, dipole +0.82 eV and work of separation 2.49 J/m², with a bare work function of 4.48 eV for Cu₃Au and Cu–Ni nearest across (its joined cell's furthest atom, of Sb, moved 0.19 Å)", "another pair of endings ties with the first, in this ranking or in the potential's alone, so its values could have come first"], "bonding": "shortest distance across 2.57 Å (Cu–Ni, the film's atom first); contacts within 1.17 times their covalent radii and 0.7 Å of both atoms' shortest: Cu–Ni 3.5 per nm² at 2.57–2.66 Å, Au–Ni 3.5 per nm² at 2.60–2.67 Å, Cu–Sb 3.5 per nm² at 2.62–2.67 Å, Au–Sb 3.5 per nm² at 2.70–2.74 Å, Au–Y 7.1 per nm² at 2.90–3.17 Å, Cu–Y 10.6 per nm² at 2.92–3.37 Å", "structure": {"cell_A": [[0.0, 6.312, 0.0], [-8.927, 0.0, 0.0], [0.0, 0.0, 48.0]], "symbols": "Y Ni Sb Y Ni Sb Y Ni Sb Y Ni Sb Y Ni Sb Y Ni Sb Y Ni Sb Y Ni Sb Y Ni Sb Y Ni Sb Y Ni Sb Y Ni Sb Y Ni Sb Y Ni Sb Y Ni Sb Y Ni Sb Y Ni Sb Y Ni Sb Y Ni Sb Y Ni Sb Cu Cu Cu Au Cu Cu Cu Au Cu Cu Cu Au Cu Cu Cu Au Cu Cu Cu Au Cu Cu Cu Au Cu Cu Cu Au Cu Cu Cu Au Cu Cu Cu Au Cu Cu Cu Au Cu Cu Cu Au Cu Cu Cu Au Cu Cu Cu Au Cu Cu Cu Au Cu Cu Cu Au", "substrate_atoms": 60, "positions_from_the_learned_potential_A": [[-2.23, 3.2, 6.96], [-4.47, 1.51, 7.15], [-2.23, 0.06, 6.9], [-4.46, 6.31, 9.21], [-2.23, 4.71, 9.21], [-4.47, 3.17, 9.19], [-2.23, 3.16, 11.44], [-4.46, 1.58, 11.44], [-2.23, 0.0, 11.44], [-4.46, 0.0, 13.67], [-2.23, 4.73, 13.67], [-4.46, 3.16, 13.67], [-2.23, 3.16, 15.9], [-4.46, 1.58, 15.9], [-2.23, 0.0, 15.9], [-4.46, 0.0, 18.13], [-2.23, 4.73, 18.13], [-4.46, 3.16, 18.13], [-2.23, 3.16, 20.36], [-4.46, 1.58, 20.36], [-2.23, 0.0, 20.36], [-4.46, 6.3, 22.6], [-2.23, 4.74, 22.58], [-4.46, 3.15, 22.57], [-2.25, 3.17, 24.79], [-4.45, 1.54, 24.81], [-2.21, 0.01, 24.86], [-4.39, 0.06, 27.19], [-2.19, 4.78, 27.01], [-4.55, 3.22, 26.91], [-6.7, 3.2, 6.96], [-0.0, 1.51, 7.15], [-6.69, 0.06, 6.9], [-8.93, 6.31, 9.21], [-6.7, 4.71, 9.21], [-0.0, 3.17, 9.19], [-6.69, 3.16, 11.44], [-8.93, 1.58, 11.44], [-6.69, 0.0, 11.44], [0.0, 0.0, 13.67], [-6.69, 4.73, 13.67], [0.0, 3.16, 13.67], [-6.69, 3.16, 15.9], [0.0, 1.58, 15.9], [-6.69, 0.0, 15.9], [0.0, 0.0, 18.13], [-6.69, 4.73, 18.13], [0.0, 3.16, 18.13], [-6.69, 3.16, 20.36], [0.0, 1.58, 20.36], [-6.69, 0.0, 20.36], [-8.92, 6.31, 22.6], [-6.69, 4.75, 22.57], [-0.01, 3.15, 22.57], [-6.7, 3.15, 24.75], [-8.92, 1.57, 24.82], [-6.68, 0.0, 24.86], [-8.87, 0.08, 27.17], [-6.7, 4.72, 26.99], [-0.02, 3.3, 26.88], [-8.76, 6.22, 41.1], [-1.22, 4.25, 41.1], [-7.97, 4.18, 39.94], [-0.53, 2.08, 39.99], [-1.28, 4.17, 38.56], [-8.7, 6.3, 38.56], [-0.53, 2.08, 37.25], [-7.97, 4.18, 37.24], [-8.71, 6.29, 35.91], [-1.27, 4.18, 35.91], [-7.97, 4.18, 34.56], [-0.53, 2.08, 34.56], [-1.26, 4.18, 33.23], [-8.7, 6.28, 33.23], [-0.53, 2.07, 31.89], [-7.95, 4.18, 31.86], [-8.73, 6.27, 30.54], [-1.26, 4.18, 30.6], [-7.84, 4.1, 29.18], [-0.56, 2.07, 29.23], [-2.81, 2.01, 41.1], [-4.2, 0.04, 41.1], [-2.02, 6.29, 39.94], [-3.5, 4.18, 39.99], [-4.25, 6.28, 38.56], [-2.75, 2.09, 38.56], [-3.5, 4.18, 37.25], [-2.01, 6.29, 37.24], [-2.76, 2.08, 35.91], [-4.25, 6.29, 35.91], [-2.02, 6.29, 34.56], [-3.5, 4.18, 34.56], [-4.26, 6.29, 33.24], [-2.77, 2.08, 33.24], [-3.51, 4.19, 31.87], [-2.03, 6.29, 31.92], [-2.76, 2.06, 30.58], [-4.26, 6.3, 30.51], [-2.03, 6.27, 29.23], [-3.41, 4.17, 29.21], [-5.78, 4.11, 41.1], [-7.17, 2.15, 41.1], [-4.99, 2.08, 39.94], [-6.48, 6.29, 39.99], [-7.23, 2.07, 38.56], [-5.73, 4.19, 38.56], [-6.48, 6.29, 37.25], [-4.99, 2.08, 37.24], [-5.73, 4.18, 35.91], [-7.22, 2.08, 35.91], [-4.99, 2.08, 34.56], [-6.48, 6.29, 34.56], [-7.22, 2.08, 33.24], [-5.74, 4.18, 33.23], [-6.48, 6.29, 31.88], [-5.0, 2.08, 31.88], [-5.7, 4.22, 30.55], [-7.23, 2.03, 30.58], [-5.03, 2.1, 29.25], [-6.53, 6.29, 29.14]], "relaxed_positions_A": [[-2.23, 3.2, 6.96], [-4.47, 1.51, 7.15], [-2.23, 0.06, 6.9], [-4.46, 6.31, 9.21], [-2.23, 4.71, 9.21], [-4.47, 3.17, 9.19], [-2.23, 3.16, 11.44], [-4.46, 1.58, 11.44], [-2.23, 0.0, 11.44], [-4.46, 0.0, 13.67], [-2.23, 4.73, 13.67], [-4.46, 3.16, 13.67], [-2.23, 3.16, 15.9], [-4.46, 1.58, 15.9], [-2.23, 0.0, 15.9], [-4.46, 0.0, 18.13], [-2.23, 4.73, 18.13], [-4.46, 3.16, 18.13], [-2.23, 3.16, 20.36], [-4.46, 1.58, 20.36], [-2.23, 0.0, 20.36], [-4.46, 6.31, 22.61], [-2.23, 4.74, 22.59], [-4.46, 3.15, 22.58], [-2.24, 3.16, 24.81], [-4.45, 1.55, 24.81], [-2.21, 0.01, 24.86], [-4.41, 0.05, 27.17], [-2.18, 4.78, 27.03], [-4.55, 3.2, 26.93], [-6.7, 3.2, 6.96], [-0.0, 1.51, 7.15], [-6.69, 0.06, 6.9], [-8.93, 6.31, 9.21], [-6.7, 4.71, 9.21], [-0.0, 3.17, 9.19], [-6.69, 3.16, 11.44], [-8.93, 1.58, 11.44], [-6.69, 0.0, 11.44], [0.0, 0.0, 13.67], [-6.69, 4.73, 13.67], [0.0, 3.16, 13.67], [-6.69, 3.16, 15.9], [0.0, 1.58, 15.9], [-6.69, 0.0, 15.9], [0.0, 0.0, 18.13], [-6.69, 4.73, 18.13], [0.0, 3.16, 18.13], [-6.69, 3.16, 20.36], [0.0, 1.58, 20.36], [-6.69, 0.0, 20.36], [-8.92, 6.31, 22.61], [-6.69, 4.74, 22.57], [-0.01, 3.16, 22.58], [-6.7, 3.14, 24.76], [-8.92, 1.57, 24.83], [-6.68, -0.01, 24.86], [-8.88, 0.08, 27.17], [-6.7, 4.72, 27.0], [-0.0, 3.3, 26.9], [-8.76, 6.22, 41.1], [-1.23, 4.25, 41.1], [-7.97, 4.18, 39.94], [-0.53, 2.08, 39.99], [-1.28, 4.17, 38.57], [-8.71, 6.29, 38.57], [-0.53, 2.08, 37.26], [-7.97, 4.18, 37.24], [-8.71, 6.28, 35.92], [-1.28, 4.18, 35.92], [-7.97, 4.18, 34.57], [-0.53, 2.08, 34.57], [-1.27, 4.18, 33.24], [-8.7, 6.28, 33.23], [-0.53, 2.08, 31.89], [-7.96, 4.18, 31.88], [-8.73, 6.27, 30.54], [-1.26, 4.2, 30.59], [-7.87, 4.13, 29.21], [-0.57, 2.08, 29.24], [-2.81, 2.01, 41.1], [-4.2, 0.04, 41.1], [-2.02, 6.29, 39.94], [-3.51, 4.18, 39.99], [-4.26, 6.28, 38.57], [-2.76, 2.09, 38.57], [-3.51, 4.18, 37.26], [-2.02, 6.28, 37.24], [-2.76, 2.08, 35.92], [-4.25, 6.28, 35.92], [-2.02, 6.28, 34.57], [-3.51, 4.18, 34.57], [-4.26, 6.29, 33.23], [-2.77, 2.08, 33.25], [-3.51, 4.19, 31.89], [-2.02, 6.29, 31.92], [-2.76, 2.06, 30.59], [-4.26, 6.29, 30.52], [-2.04, 6.28, 29.22], [-3.42, 4.17, 29.23], [-5.79, 4.11, 41.1], [-7.18, 2.15, 41.1], [-4.99, 2.08, 39.94], [-6.48, 6.28, 39.99], [-7.23, 2.07, 38.57], [-5.73, 4.19, 38.57], [-6.48, 6.29, 37.26], [-4.99, 2.08, 37.24], [-5.74, 4.18, 35.92], [-7.23, 2.08, 35.92], [-5.0, 2.08, 34.57], [-6.48, 6.28, 34.57], [-7.23, 2.08, 33.24], [-5.74, 4.18, 33.23], [-6.48, 6.29, 31.89], [-5.0, 2.08, 31.89], [-5.71, 4.21, 30.56], [-7.24, 2.05, 30.57], [-5.04, 2.11, 29.26], [-6.52, 6.29, 29.16]], "largest_force_eV_per_A": 0.023}, "run_times": ["structure search with the learned potential PET-MAD and D3 (120 atoms): 221 s on 16 vCPUs (AMD EPYC).", "r²SCAN+rVV10 potentials and edges of a bulk crystal in our DFT code (3 atoms): 7 s on 16 vCPUs (Intel Xeon).", "HSE06 band edges of a bulk crystal in our DFT code (3 atoms): 7 s on 16 vCPUs (AMD EPYC).", "r²SCAN+rVV10 relaxation of a slab in our DFT code, 5 runs (60 to 120 atoms): 66 to 542 s each on 16 vCPUs (AMD EPYC, Intel Xeon).", "r²SCAN+rVV10 single point of a slab in our DFT code, 5 runs (60 to 120 atoms): 98 to 719 s each on 16 vCPUs (AMD EPYC, Intel Xeon)."]}